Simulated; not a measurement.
{"formula": "Ti5NbMn6", "space_group": "Immm", "property": "magnetic ground state among collinear orders", "method": {"name": "r²SCAN", "program": "dft", "known_error": "On metals of V to Ni other than oxides and halides in our tests, it told rightly whether a magnet has a net moment or is an antiferromagnet in 82 of 96, made strong magnets' net moments 14% too large on average, and gave moments to 13 of 22 that have no magnetic order. Its competing phases and elements may have used any of our builds. Put on one zero, their energies agreed within 0.13 meV per atom in nine of ten, but about one magnetic run in fifty ended in another state."}, "notes": ["The moments are spins alone, and a site's is that within a sphere whose radius is about 0.4 of its atom's shortest bond.", "A label such as Ti1 counts that element's sites, in the structure's order.", "Moments that are too large can reverse the polarisation's sign, as they do in iron.", "In our tests r²SCAN made most magnetic metals' net moments too large, a few by over half. A weak moment can be several times too large, and even a large one may not be real."], "caution": "Some of these results are doubtful; see the notes after them.", "values": {"magnetic_order": "ferrimagnetic", "kind_of_order_is_decided_in_this_method": true, "net_moment_μB_per_formula_unit": 4.19, "magnetisation_T": 0.3, "site_moments_μB": {"Ti1": -0.73, "Ti2": -0.72, "Ti3": -0.7, "Nb": -0.62, "Mn1": 1.66, "Mn2": 1.68}, "spin_polarisation_at_fermi_level_percent": -77, "list_of_orders": [{"order": "the ground state's order (spins opposed in all of the Mn2–Ti2 pairs at 2.58 Å, all of the Mn1–Ti3 pairs at 2.61 Å and none of the Mn1–Mn2 pairs at 3.02 Å)", "energy_meV_per_magnetic_atom": 0}, {"order": "spins opposed in none of the Mn2–Ti2 pairs at 2.58 Å, all of the Mn1–Ti3 pairs at 2.61 Å and none of the Mn1–Mn2 pairs at 3.02 Å (0.3 to 0.7 μB on Ti)", "energy_meV_per_magnetic_atom": 54}, {"order": "spins opposed in half of the Mn1–Mn2 pairs at 3.02 Å (0.1 μB on Ti, no moment on Nb and 0.2 to 1.5 μB on Mn)", "energy_meV_per_magnetic_atom": 128}]}, "structure": {"cell": {"a": 4.265, "b": 6.034, "c": 12.808}, "sites": [["Ti", "2a", 0, 0, 0], ["Ti", "4i", 0, 0, 0.3295], ["Ti", "4j", 0.5, 0, 0.166], ["Nb", "2d", 0.5, 0, 0.5], ["Mn", "4h", 0, 0.2495, 0.5], ["Mn", "8l", 0, 0.2502, 0.1666]], "relaxed_in": "r²SCAN", "starting_structure": "a guess, made by putting other elements into another crystal's structure, and relaxing or resizing it with learned potentials"}, "ground_state": {"method": "r²SCAN", "program": "dft", "energy_above_hull_meV_per_atom": 17}, "notes_on_the_results": {"notes": ["By their coarse meshes of k-points, the list's energies can be several meV off.", "The polarisation is averaged over about 0.1 eV, and is negative since it favours the minority spin.", "This is the lowest state found from 77 collinear starts. The list's distances and energies, per Mn, are from rougher runs with fewer k-points, on the structure relaxed from parallel spins. Some spins of a parallel start turned over by themselves, so there is no relaxed parallel state to compare with. The list leaves out the state without moments, which lies at +148."]}}